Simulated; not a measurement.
{"series": "Core-level shifts of Si in In₀.₅Ga₀.₅As, with In and Ga in alternate (001) planes (the real alloy is mostly random)", "what_changes": "its site, its partner and the charge", "about": "These values are gathered from the members' own records, and the series may have further members that aren't given here. A pair of members is compared in the methods that have both. The methods disagree on it if two put it in opposite orders, each by more than any stated margin, and it's otherwise too close to tell if one is within that margin. Signs are counted likewise. A percentage is null where the mean size is within the margin. Agreement between methods doesn't show that they're right.", "quantities": [{"quantity": "its Si 2p shift, against the line of Si_Ga(+1) in the same crystal, in eV", "methods_and_checks": ["Each is a ΔSCF shift in VASP, with a whole core hole, on r²SCAN's structure in a cell of 216 sites, and is positive for a higher binding energy. A small v is a vacancy. This method missed its lab check: r²SCAN's shifts of hosts' atoms were a mean 56% off those measured for the same bonds at surfaces, at interfaces and in films, mostly too large at charged defects and too small at neutral ones, and its shifts of guests were 89% off. That of Si–H in silicon had the wrong sign, and no metal's line was checked. In our tests on a few gas molecules, the frozen core of this PAW file for Si made Si 2p shifts about 10% larger than all-electron ΔSCF's in PySCF with bonds to F or Cl, and about 20% with bonds to O. With one k-point, atoms that should be alike beside a deep defect in silicon can differ in their places and shifts, and the most shifted of them is the one given. This host's narrow gap probably gives it the same error."], "members": [{"member": "Be_Ga–Si_In(0)", "note": "The Si has 4 As at 2.40 to 2.42 Å.", "r²SCAN": -0.34, "HSE06": -0.35, "PBEsol": -0.31}, {"member": "Si_Ga–H_i(0)", "note": "The Si has 1 H at 1.52 Å and 4 As at 2.38 to 2.95 Å.", "r²SCAN": -0.68, "HSE06": -0.68, "PBEsol": -0.66}, {"member": "Si_Ga–Zn_Ga(0)", "note": "The Si has 4 As at 2.37 to 2.41 Å.", "r²SCAN": -0.26, "HSE06": -0.27, "PBEsol": -0.25}, {"member": "Si_Ga–v_As(0)", "note": "The Si has 3 As at 2.44 to 2.47 Å.", "r²SCAN": -1.43, "HSE06": -1.43, "PBEsol": -1.23}, {"member": "Si_In(+1)", "note": "The Si has 4 As at 2.41 Å.", "r²SCAN": -0.09, "HSE06": -0.1, "PBEsol": -0.08}, {"member": "Si_In–H_i(0)", "note": "The Si has 1 H at 1.52 Å and 4 As at 2.39 to 2.91 Å.", "r²SCAN": -0.78, "HSE06": -0.77, "PBEsol": -0.75}, {"member": "Si_In–Zn_Ga(0)", "note": "The Si has 4 As at 2.39 to 2.42 Å.", "r²SCAN": -0.35, "HSE06": -0.35, "PBEsol": -0.32}, {"member": "Si_In–v_Ga(-2)", "note": "The Si has 4 As at 2.36 to 2.44 Å.", "r²SCAN": -0.89, "HSE06": -0.91, "PBEsol": -0.83}, {"member": "Si_In–v_In(-2)", "note": "The Si has 4 As at 2.39 to 2.43 Å.", "r²SCAN": -0.89, "HSE06": -0.91, "PBEsol": -0.83}], "agreement": {"margin": 0.1, "all methods": {"on_each_member's_sign": {"agree": 8, "disagree": 0, "too_close_to_tell": 1}, "on_each_pair's_order": {"agree": 29, "disagree": 0, "too_close_to_tell": 7}}, "HSE06 against r²SCAN": {"on_each_member's_sign": {"agree": 8, "disagree": 0, "too_close_to_tell": 1}, "on_each_pair's_order": {"agree": 31, "disagree": 0, "too_close_to_tell": 5}, "mean_difference": -0.00667, "mean_absolute_difference_as_percent_of_the_mean_size": 1.4, "mean_absolute_difference_in_changes_between_members_as_percent_of_their_mean_size": 2.4}, "PBEsol against r²SCAN": {"on_each_member's_sign": {"agree": 8, "disagree": 0, "too_close_to_tell": 1}, "on_each_pair's_order": {"agree": 29, "disagree": 0, "too_close_to_tell": 7}, "mean_difference": 0.05, "mean_absolute_difference_as_percent_of_the_mean_size": 7.9, "mean_absolute_difference_in_changes_between_members_as_percent_of_their_mean_size": 11.3}}}]}